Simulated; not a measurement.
{"series": "Solutes and the host's own atoms diffusing along the coincidence interface of Ru(0001) with Si-terminated 3C-SiC(111)", "what_changes": "the moving element", "about": "These values are gathered from the members' own records, and the series may have further members that aren't given here. A pair of members is compared in the methods that have both. The methods disagree on it if two put it in opposite orders, each by more than any stated margin, and it's otherwise too close to tell if one is within that margin. Signs are counted likewise. A percentage is null where the mean size is within the margin. Agreement between methods doesn't show that they're right.", "quantities": [{"quantity": "activation energy in the easiest direction, in eV", "methods_and_checks": [{"for": ["B", "C", "N", "O", "F", "Mg", "Al", "Si", "P", "S", "Cl", "Ti", "Ni", "Cu", "Zn", "Zr", "Mo", "Ru's own atoms", "Ag", "Sn", "Ta", "W"], "about": "r²SCAN forms and saddles in the DFT code, from a learned potential's search, with the other methods as single points on those structures, scaled to their own lattices. They're at 0 K, with one defect in a small periodic cell. Each activation energy counts from the lowest state in its own cell, so an interface that binds the mover can have a higher one than the crystal and still carry more. H, B, C, N and O were made to travel only as interstitials. Guests weren't tried inside the liner or cap. This sort missed its lab check, of activation energies along wires' interfaces. Differences between liners or caps were off by 0.39 eV, or 128% of their measured size. Real liners and caps are often amorphous, and ours are crystals."}, {"for": ["Mn", "Co"], "about": "r²SCAN forms and saddles in the DFT code, from a learned potential's search, with the other methods as single points on those structures, scaled to their own lattices. They're at 0 K, with one defect in a small periodic cell. Each activation energy counts from the lowest state in its own cell, so an interface that binds the mover can have a higher one than the crystal and still carry more. H, B, C, N and O were made to travel only as interstitials. Guests weren't tried inside the liner or cap. This sort missed its lab check, of activation energies along wires' interfaces. Differences between liners or caps were off by 0.39 eV, or 128% of their measured size. Real liners and caps are often amorphous, and ours are crystals."}], "members": [{"member": "B", "r²SCAN": 2.15, "PBEsol": 2.31, "RPBE": 1.98}, {"member": "C", "r²SCAN": 1.28, "PBEsol": 1.46, "RPBE": 1.24}, {"member": "N", "r²SCAN": 1.87, "PBEsol": 1.66, "RPBE": 1.69}, {"member": "O", "r²SCAN": 1.86, "PBEsol": 1.53, "RPBE": 1.6}, {"member": "F", "r²SCAN": 1.91, "PBEsol": 1.47, "RPBE": 1.78}, {"member": "Mg", "r²SCAN": 4.09, "PBEsol": 4.11, "RPBE": 3.85}, {"member": "Al", "note": "For Al as an interstitial, or on a site beside an interstitial Ru atom, at the interface: the host can rebuild around it into a structure that is 0.36 eV lower in r²SCAN, at the relaxations' settings. That was set aside, so its forms here are only metastable, and a route through rebuilt ones might have a lower top.", "r²SCAN": 3.8, "PBEsol": 3.88, "RPBE": 3.54}, {"member": "Si", "r²SCAN": 3.09, "PBEsol": 3.15, "RPBE": 2.88}, {"member": "P", "r²SCAN": 2.53, "PBEsol": 2.58, "RPBE": 2.27}, {"member": "S", "r²SCAN": 2.17, "PBEsol": 2.07, "RPBE": 1.96}, {"member": "Cl", "r²SCAN": 3.13, "PBEsol": 3.22, "RPBE": 2.95}, {"member": "Ti", "r²SCAN": 4.59, "PBEsol": 4.7, "RPBE": 4.33}, {"member": "Mn", "r²SCAN": 3.84, "PBEsol": 3.19, "RPBE": 3.13}, {"member": "Co", "r²SCAN": 3.09, "PBEsol": 3.09, "RPBE": 2.82}, {"member": "Ni", "r²SCAN": 3.17, "PBEsol": 3.23, "RPBE": 2.93}, {"member": "Cu", "note": "For Cu as an interstitial, or on a site beside an interstitial Ru atom, at the interface: the host can rebuild around it into a structure that is 0.44 eV lower in r²SCAN, at the relaxations' settings. That was set aside, so its forms here are only metastable, and a route through rebuilt ones might have a lower top.", "r²SCAN": 3.44, "PBEsol": 3.47, "RPBE": 3.19}, {"member": "Zn", "r²SCAN": 3.64, "PBEsol": 3.64, "RPBE": 3.45}, {"member": "Zr", "r²SCAN": 4.87, "PBEsol": 4.9, "RPBE": 4.61}, {"member": "Mo", "r²SCAN": 4.45, "PBEsol": 4.57, "RPBE": 4.15}, {"member": "Ru's own atoms", "r²SCAN": 3.58, "PBEsol": 3.71, "RPBE": 3.38}, {"member": "Ag", "r²SCAN": 3.52, "PBEsol": 3.65, "RPBE": 3.32}, {"member": "Sn", "r²SCAN": 3.53, "PBEsol": 3.88, "RPBE": 3.35}, {"member": "Ta", "r²SCAN": 4.74, "PBEsol": 4.88, "RPBE": 4.46}, {"member": "W", "r²SCAN": 4.45, "PBEsol": 4.59, "RPBE": 4.15}], "agreement": {"margin": 0.05, "PBEsol against r²SCAN": {"on_each_member's_sign": {"agree": 24, "disagree": 0}, "on_each_pair's_order": {"agree": 250, "disagree": 7, "too_close_to_tell": 19}, "mean_difference": 0.00625, "mean_absolute_difference_as_percent_of_the_mean_size": 4.6, "mean_absolute_difference_in_changes_between_members_as_percent_of_their_mean_size": 18.4}, "RPBE against r²SCAN": {"on_each_member's_sign": {"agree": 24, "disagree": 0}, "on_each_pair's_order": {"agree": 258, "disagree": 5, "too_close_to_tell": 13}, "mean_difference": -0.241, "mean_absolute_difference_as_percent_of_the_mean_size": 7.3, "mean_absolute_difference_in_changes_between_members_as_percent_of_their_mean_size": 8.5}}}, {"quantity": "segregation energy of the lowest state, in eV (negative where it's bound)", "methods_and_checks": [{"for": ["B", "C", "N", "O", "F", "Mg", "Al", "Si", "P", "S", "Cl", "Ti", "Ni", "Cu", "Zn", "Zr", "Mo", "Ag", "Sn", "Ta", "W"], "about": "r²SCAN forms and saddles in the DFT code, from a learned potential's search, with the other methods as single points on those structures, scaled to their own lattices. They're at 0 K, with one defect in a small periodic cell. Each activation energy counts from the lowest state in its own cell, so an interface that binds the mover can have a higher one than the crystal and still carry more. H, B, C, N and O were made to travel only as interstitials. Guests weren't tried inside the liner or cap. This sort missed its lab check, of activation energies along wires' interfaces. Differences between liners or caps were off by 0.39 eV, or 128% of their measured size. Real liners and caps are often amorphous, and ours are crystals."}, {"for": ["Mn", "Co"], "about": "r²SCAN forms and saddles in the DFT code, from a learned potential's search, with the other methods as single points on those structures, scaled to their own lattices. They're at 0 K, with one defect in a small periodic cell. Each activation energy counts from the lowest state in its own cell, so an interface that binds the mover can have a higher one than the crystal and still carry more. H, B, C, N and O were made to travel only as interstitials. Guests weren't tried inside the liner or cap. This sort missed its lab check, of activation energies along wires' interfaces. Differences between liners or caps were off by 0.39 eV, or 128% of their measured size. Real liners and caps are often amorphous, and ours are crystals."}], "members": [{"member": "B", "r²SCAN": -1.45, "PBEsol": -1.56, "RPBE": -1.3}, {"member": "C", "r²SCAN": -0.64, "PBEsol": -0.61}, {"member": "N", "r²SCAN": -1.92, "PBEsol": -1.65, "RPBE": -1.79}, {"member": "O", "r²SCAN": -2.78, "PBEsol": -2.62, "RPBE": -2.59}, {"member": "F", "r²SCAN": -3.04, "PBEsol": -2.83, "RPBE": -2.9}, {"member": "Mg", "r²SCAN": -1.19, "PBEsol": -1.16, "RPBE": -1.11}, {"member": "Al", "note": "For Al as an interstitial, or on a site beside an interstitial Ru atom, at the interface: the host can rebuild around it into a structure that is 0.36 eV lower in r²SCAN, at the relaxations' settings. That was set aside, so its forms here are only metastable, and a route through rebuilt ones might have a lower top."}, {"member": "Si", "r²SCAN": -0.53, "PBEsol": -0.4, "RPBE": -0.5}, {"member": "P", "r²SCAN": -1.02, "PBEsol": -0.74, "RPBE": -0.94}, {"member": "S", "r²SCAN": -1.42, "PBEsol": -1.16, "RPBE": -1.27}, {"member": "Cl", "r²SCAN": -2.01, "PBEsol": -1.69, "RPBE": -1.83}, {"member": "Ti", "r²SCAN": -0.95, "PBEsol": -0.95, "RPBE": -0.89}, {"member": "Mn", "r²SCAN": -0.54, "PBEsol": -0.11, "RPBE": -0.32}, {"member": "Co", "r²SCAN": -0.36, "PBEsol": -0.31, "RPBE": -0.26}, {"member": "Ni", "r²SCAN": -0.56, "PBEsol": -0.61, "RPBE": -0.51}, {"member": "Cu", "note": "For Cu as an interstitial, or on a site beside an interstitial Ru atom, at the interface: the host can rebuild around it into a structure that is 0.44 eV lower in r²SCAN, at the relaxations' settings. That was set aside, so its forms here are only metastable, and a route through rebuilt ones might have a lower top."}, {"member": "Zn"}, {"member": "Zr", "r²SCAN": -1.63, "PBEsol": -1.63, "RPBE": -1.52}, {"member": "Mo", "r²SCAN": -0.43, "PBEsol": -0.46, "RPBE": -0.37}, {"member": "Ag", "r²SCAN": -1.06, "PBEsol": -1.08, "RPBE": -1.0}, {"member": "Sn", "r²SCAN": -0.82, "RPBE": -0.79}, {"member": "Ta", "r²SCAN": -0.9, "PBEsol": -0.95, "RPBE": -0.83}, {"member": "W", "r²SCAN": -0.33, "PBEsol": -0.38, "RPBE": -0.27}]}, {"quantity": "activation energy in the easiest direction less the perfect crystal's, in eV", "methods_and_checks": [{"for": ["B", "C", "N", "O", "F", "Mg", "Al", "Si", "P", "S", "Cl", "Ti", "Ni", "Cu", "Zn", "Zr", "Mo", "Ru's own atoms", "Ag", "Sn", "Ta", "W"], "about": "r²SCAN forms and saddles in the DFT code, from a learned potential's search, with the other methods as single points on those structures, scaled to their own lattices. They're at 0 K, with one defect in a small periodic cell. Each activation energy counts from the lowest state in its own cell, so an interface that binds the mover can have a higher one than the crystal and still carry more. H, B, C, N and O were made to travel only as interstitials. Guests weren't tried inside the liner or cap. This sort missed its lab check, of activation energies along wires' interfaces. Differences between liners or caps were off by 0.39 eV, or 128% of their measured size. Real liners and caps are often amorphous, and ours are crystals."}, {"for": ["Mn", "Co"], "about": "r²SCAN forms and saddles in the DFT code, from a learned potential's search, with the other methods as single points on those structures, scaled to their own lattices. They're at 0 K, with one defect in a small periodic cell. Each activation energy counts from the lowest state in its own cell, so an interface that binds the mover can have a higher one than the crystal and still carry more. H, B, C, N and O were made to travel only as interstitials. Guests weren't tried inside the liner or cap. This sort missed its lab check, of activation energies along wires' interfaces. Differences between liners or caps were off by 0.39 eV, or 128% of their measured size. Real liners and caps are often amorphous, and ours are crystals."}], "members": [{"member": "B", "r²SCAN": 0.4, "PBEsol": 0.5, "RPBE": 0.32}, {"member": "C", "r²SCAN": -0.18, "PBEsol": -0.12, "RPBE": -0.15}, {"member": "N", "r²SCAN": 0.87, "PBEsol": 0.59, "RPBE": 0.81}, {"member": "O", "r²SCAN": 0.72, "PBEsol": 0.49, "RPBE": 0.62}, {"member": "F", "r²SCAN": -0.03, "PBEsol": -0.45, "RPBE": -0.17}, {"member": "Mg", "r²SCAN": -0.81, "PBEsol": -1.05}, {"member": "Al", "note": "For Al as an interstitial, or on a site beside an interstitial Ru atom, at the interface: the host can rebuild around it into a structure that is 0.36 eV lower in r²SCAN, at the relaxations' settings. That was set aside, so its forms here are only metastable, and a route through rebuilt ones might have a lower top.", "r²SCAN": -0.96, "PBEsol": -1.16, "RPBE": -0.89}, {"member": "Si", "r²SCAN": -1.23, "PBEsol": -1.47, "RPBE": -1.13}, {"member": "P", "r²SCAN": -1.09, "PBEsol": -1.38, "RPBE": -1.08}, {"member": "S", "r²SCAN": -0.82, "PBEsol": -1.16, "RPBE": -0.8}, {"member": "Cl", "r²SCAN": -0.87, "PBEsol": -0.86, "RPBE": -0.87}, {"member": "Ti", "r²SCAN": -0.47, "PBEsol": -0.63, "RPBE": -0.4}, {"member": "Mn", "r²SCAN": -1.14, "PBEsol": -2.08, "RPBE": -1.5}, {"member": "Co", "r²SCAN": -1.71, "PBEsol": -2.1, "RPBE": -1.76}, {"member": "Ni", "r²SCAN": -1.64, "PBEsol": -1.88, "RPBE": -1.58}, {"member": "Cu", "note": "For Cu as an interstitial, or on a site beside an interstitial Ru atom, at the interface: the host can rebuild around it into a structure that is 0.44 eV lower in r²SCAN, at the relaxations' settings. That was set aside, so its forms here are only metastable, and a route through rebuilt ones might have a lower top.", "r²SCAN": -1.3, "PBEsol": -1.55, "RPBE": -1.24}, {"member": "Zn", "r²SCAN": -1.07, "PBEsol": -1.35, "RPBE": -0.96}, {"member": "Zr", "r²SCAN": 0.12, "PBEsol": -0.12, "RPBE": 0.18}, {"member": "Mo", "r²SCAN": -0.81, "PBEsol": -0.98, "RPBE": -0.75}, {"member": "Ru's own atoms", "r²SCAN": -1.69, "PBEsol": -1.85, "RPBE": -1.52}, {"member": "Ag", "r²SCAN": -1.27, "PBEsol": -1.46, "RPBE": -1.13}, {"member": "Sn", "r²SCAN": -1.25, "PBEsol": -1.18, "RPBE": -1.09}, {"member": "Ta", "r²SCAN": -0.35, "PBEsol": -0.48, "RPBE": -0.29}, {"member": "W", "r²SCAN": -0.81, "PBEsol": -0.97, "RPBE": -0.75}]}, {"quantity": "activation energy of that mover's dilute flux in the easiest direction less the perfect crystal's, in eV (with the segregation energy counted)", "methods_and_checks": [{"for": ["B", "C", "N", "O", "F", "Mg", "Al", "Si", "P", "S", "Cl", "Ti", "Ni", "Cu", "Zn", "Zr", "Mo", "Ag", "Sn", "Ta", "W"], "about": "r²SCAN forms and saddles in the DFT code, from a learned potential's search, with the other methods as single points on those structures, scaled to their own lattices. They're at 0 K, with one defect in a small periodic cell. Each activation energy counts from the lowest state in its own cell, so an interface that binds the mover can have a higher one than the crystal and still carry more. H, B, C, N and O were made to travel only as interstitials. Guests weren't tried inside the liner or cap. This sort missed its lab check, of activation energies along wires' interfaces. Differences between liners or caps were off by 0.39 eV, or 128% of their measured size. Real liners and caps are often amorphous, and ours are crystals."}, {"for": ["Mn", "Co"], "about": "r²SCAN forms and saddles in the DFT code, from a learned potential's search, with the other methods as single points on those structures, scaled to their own lattices. They're at 0 K, with one defect in a small periodic cell. Each activation energy counts from the lowest state in its own cell, so an interface that binds the mover can have a higher one than the crystal and still carry more. H, B, C, N and O were made to travel only as interstitials. Guests weren't tried inside the liner or cap. This sort missed its lab check, of activation energies along wires' interfaces. Differences between liners or caps were off by 0.39 eV, or 128% of their measured size. Real liners and caps are often amorphous, and ours are crystals."}], "members": [{"member": "B", "r²SCAN": -1.05, "PBEsol": -1.06, "RPBE": -0.98}, {"member": "C", "r²SCAN": -0.82}, {"member": "N", "r²SCAN": -1.06, "PBEsol": -1.06, "RPBE": -0.97}, {"member": "O", "r²SCAN": -2.05, "PBEsol": -2.13, "RPBE": -1.98}, {"member": "F", "r²SCAN": -3.06, "PBEsol": -3.28, "RPBE": -3.07}, {"member": "Mg", "r²SCAN": -2.0, "PBEsol": -2.21, "RPBE": -1.8}, {"member": "Al", "note": "For Al as an interstitial, or on a site beside an interstitial Ru atom, at the interface: the host can rebuild around it into a structure that is 0.36 eV lower in r²SCAN, at the relaxations' settings. That was set aside, so its forms here are only metastable, and a route through rebuilt ones might have a lower top.", "r²SCAN": -1.56, "PBEsol": -1.75, "RPBE": -1.46}, {"member": "Si", "r²SCAN": -1.76, "PBEsol": -1.87, "RPBE": -1.63}, {"member": "P", "r²SCAN": -2.11, "PBEsol": -2.13, "RPBE": -2.02}, {"member": "S", "r²SCAN": -2.25, "PBEsol": -2.32, "RPBE": -2.06}, {"member": "Cl", "r²SCAN": -2.88, "PBEsol": -2.55, "RPBE": -2.7}, {"member": "Ti", "r²SCAN": -1.43, "PBEsol": -1.58, "RPBE": -1.29}, {"member": "Mn", "r²SCAN": -1.68, "PBEsol": -2.19, "RPBE": -1.82}, {"member": "Co", "r²SCAN": -2.07, "PBEsol": -2.42, "RPBE": -2.02}, {"member": "Ni", "r²SCAN": -2.21, "PBEsol": -2.49, "RPBE": -2.1}, {"member": "Cu", "note": "For Cu as an interstitial, or on a site beside an interstitial Ru atom, at the interface: the host can rebuild around it into a structure that is 0.44 eV lower in r²SCAN, at the relaxations' settings. That was set aside, so its forms here are only metastable, and a route through rebuilt ones might have a lower top.", "r²SCAN": -2.04, "PBEsol": -2.33, "RPBE": -1.93}, {"member": "Zn", "r²SCAN": -1.8, "PBEsol": -2.03, "RPBE": -1.67}, {"member": "Zr", "r²SCAN": -1.51, "PBEsol": -1.75, "RPBE": -1.33}, {"member": "Mo", "r²SCAN": -1.24, "PBEsol": -1.45, "RPBE": -1.12}, {"member": "Ag", "r²SCAN": -2.33, "PBEsol": -2.54, "RPBE": -2.13}, {"member": "Sn", "r²SCAN": -2.06, "PBEsol": -1.96, "RPBE": -1.88}, {"member": "Ta", "r²SCAN": -1.26, "PBEsol": -1.43, "RPBE": -1.12}, {"member": "W", "r²SCAN": -1.14, "PBEsol": -1.35, "RPBE": -1.03}]}]}